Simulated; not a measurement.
{"property": "nucleation of a metal on a surface: a small cluster, flat against heaped", "metal": "Co", "atoms": 6, "substrate": "α-cristobalite SiO₂(101) with 4.9 NH₂ per nm²", "series": ["Co clusters on α-cristobalite SiO₂(101) with 4.9 NH₂ per nm², by the number of atoms", "Clusters of 6 atoms on α-cristobalite SiO₂(101) with 4.9 NH₂ per nm², by the metal", "Clusters of 6 Co atoms, by the substrate"], "slab": "The slab was cut from the bulk crystal, with two sheets of tetrahedra. Its lowest layers are held at the bulk's places, and their cut bonds are capped with H. Its top was annealed with the learned potential PET-MAD-S 1.6, and r²SCAN+rVV10 then chose among several forms. Its cell has 120 atoms. Its top sheet keeps the crystal's tilts. So a structure in which the slab's atoms have moved far can count some of that gain as binding.", "method": "Plane-wave PAW DFT, with a dipole correction, a 2×2 k-mesh and 0.03 eV of Gaussian smearing, from which the energies are extrapolated to none. r²SCAN+rVV10 (cutoff 570 eV) chose the structures. PBEsol (510 eV) and rev-vdW-DF2 (510 eV) relaxed those again wherever they give a value, with no wider search. All are on r²SCAN+rVV10's lattice. HSE06+D3(BJ) (510 eV) gives single points on r²SCAN+rVV10's structures. In the DFT code each final energy had a search for lower electronic states with collinear spins, which doesn't try every magnetic order. There is no spin–orbit, zero-point or thermal term, and no vibrations were calculated. The free atom is in each method's lowest state, which needn't be the real atom's.", "search": "The learned potentials PET-MAD-S v1.6.0 and PET-OMat-S v1.0.0 (with D3) and a third one relaxed 586 random, grown and altered starts, and any that split or came within 4.3 Å of its periodic image was dropped. r²SCAN+rVV10 at 450 eV on a 1×1 k-mesh shifted off Γ began to relax 13 of their low structures, and went on with 5, of which 3 had the full settings. A potential also chose some of the relaxations' steps, but every structure here ends on DFT's own forces (at most 0.06 eV/Å, or 0.08 in the other relaxed methods).", "definitions": "A cluster is heaped if an atom sits on top of others, or stands over 1.2 Å above one and clearly further from the slab, so an upright one counts. Any other is called flat, and can be tilted, puckered or even three-dimensional. Either may be a saddle. One under which a bond of the slab has parted counts apart, as reacted. Reactions, alloying and defects weren't searched for. But for their difference, the energies are of the lower of flat and heaped, and a positive binding is a gain.", "known_errors": "This method missed our own marks against measurements. In r²SCAN+rVV10, dimers' binding on metals had a median error of 47% (0.09 eV; always guessing the measured median gives 34%), too strong in 6 of 14, with the right sign in 10 of 11 changes over 0.1 eV. Lone atoms' binding, nearly all on metals, had a median error of 26% (0.53 eV; always guessing the measured median gives 15%), too strong in 21 of 26, with the right sign in 48 of 62 changes over 0.1 eV. Whether the flat cluster of six is the lower gave the observed wetting in 50 of 59 pairs, and wrongly said 'wets' in 9 and 'does not wet' in 0, while guessing that metals alone are wetted gets 50. No nitride, silica or passivated face was among these. A search of twice the effort from another seed, on 25 random pairs of this sort, ended over 0.1 eV lower for 8 of 129 structures and as much higher for 1 (by at most 1.2 eV, or 11% of that one's binding against free atoms). It found 6 forms that the first hadn't, and missed 3. With a denser mesh (and a metal one layer thicker) or a wider sheet, the binding per atom of 12 clusters of four against free atoms moved by at most 0.09 eV (2%). Heaped less flat moved by at most 0.11 eV (10% of its mean size), but for one case whose new search missed the lowest heap, by 2.0 eV.", "doubts": ["Some of these results are doubtful; see the notes after them."], "note": "Its flat form's atoms differ in height by 1.0 Å, so that form isn't a level layer.", "energies_eV": {"heaped less flat, for the whole cluster (positive if flat is lower)": {"r²SCAN+rVV10": -1.73, "PBEsol": -2.35, "HSE06+D3(BJ)": -1.15}, "binding per atom, against lone adatoms": {"r²SCAN+rVV10": 1.24, "PBEsol": 1.26, "rev-vdW-DF2": 1.25, "HSE06+D3(BJ)": 0.96}, "binding of the last atom, against a lone adatom": {"r²SCAN+rVV10": 2.25, "PBEsol": 2.67, "rev-vdW-DF2": 2.53}, "energy per atom over the bulk metal": {"r²SCAN+rVV10": 2.13, "PBEsol": 2.25, "rev-vdW-DF2": 2.09}, "binding per atom, against free atoms": {"r²SCAN+rVV10": 2.76, "PBEsol": 3.57, "rev-vdW-DF2": 3.08, "HSE06+D3(BJ)": 1.87}, "binding against two clusters, of 4 and 2 atoms": {"r²SCAN+rVV10": 3.08, "PBEsol": 3.73, "rev-vdW-DF2": 3.33, "HSE06+D3(BJ)": 1.74}, "binding against two clusters, of 3 and 3 atoms": {"r²SCAN+rVV10": 3.79, "PBEsol": 4.3, "rev-vdW-DF2": 3.88}}, "agreement_on_the_sign": {"heaped less flat, for the whole cluster (positive if flat is lower)": "all 3 methods agree", "binding per atom, against lone adatoms": "all 4 methods agree"}, "changes_of_form": ["In rev-vdW-DF2 the flat cluster became heaped."], "structures_in_r²SCAN+rVV10": {"surface_cell_ang": [[12.86, 0.0], [-2.05, 12.69]], "flat": {"shape": "three-dimensional", "raised_atoms": 0, "distances_between_neighbours_ang": [2.23, 2.23, 2.23, 2.26, 2.26, 2.34, 2.35, 2.36, 2.38], "each_atom's_nearest_in_the_slab_ang": ["O 3.65", "H 3.39", "N 2.14", "N 2.00", "N 2.37, H 2.53", "N 2.03"], "heights_over_the_clean_slab's_highest_atom_but_H_ang": [1.78, 1.86, 1.37, 1.14, 0.84, 1.01], "largest_move_of_a_slab_atom_but_H_ang": 0.85, "bader_charge_e": 0.01, "atoms'_Hirshfeld_moments_muB": [1.9, 2.4, 1.9, 1.9, 2.0, 1.9], "moment_of_the_cell_muB": 12.0, "highest_filled_and_lowest_empty_level_on_the_mesh_from_the_vacuum_eV": [-3.2, -2.48], "binding_within_the_cluster_lifted_off_and_frozen_eV": 12.27, "binding_of_that_frozen_cluster_to_the_slab_eV": 2.58, "distance_to_its_periodic_image_ang": 8.4, "atoms_from_its_middle_ang": ["Co -0.31 0.16 0.44", "Co 1.80 -0.64 0.53", "Co 0.03 -2.11 0.04", "Co -1.99 -1.20 -0.19", "Co -0.81 2.26 -0.49", "Co 1.28 1.52 -0.33"], "nearest_slab_atoms_ang": ["N -3.60 -0.63 -1.24", "N 2.64 1.89 -1.80", "N 0.42 -3.83 -1.17", "H -3.79 0.22 -0.69", "N -1.60 4.28 -1.46", "H 2.75 2.90 -1.81", "H 3.53 1.51 -1.46", "H -0.82 4.74 -1.01", "H -0.43 -4.38 -1.07", "H 1.20 -4.34 -0.76", "H -4.48 -1.16 -1.25", "H -2.86 -3.63 -1.39", "H -2.46 4.63 -1.04", "O -1.80 0.77 -2.83", "Si -3.11 -0.17 -2.85", "H 1.52 4.58 -1.08", "Si 0.69 -3.32 -2.80", "Si 2.26 1.20 -3.35", "O -0.60 3.03 -3.61"]}, "heaped": {"shape": "three-dimensional", "raised_atoms": 3, "distances_between_neighbours_ang": [2.25, 2.26, 2.27, 2.27, 2.27, 2.28, 2.3, 2.32, 2.34, 2.38, 2.38, 2.47, 3.17, 3.25], "each_atom's_nearest_in_the_slab_ang": ["H 3.22", "N 2.19", "N 4.06", "N 2.23, H 2.30", "H 4.09", "N 2.10"], "heights_over_the_clean_slab's_highest_atom_but_H_ang": [3.01, 1.12, 2.73, 0.99, 2.82, 0.89], "largest_move_of_a_slab_atom_but_H_ang": 0.48, "bader_charge_e": -0.06, "atoms'_Hirshfeld_moments_muB": [2.4, 2.1, 2.5, 2.1, 2.5, 2.1], "moment_of_the_cell_muB": 14.0, "highest_filled_and_lowest_empty_level_on_the_mesh_from_the_vacuum_eV": [-3.43, -2.73], "binding_within_the_cluster_lifted_off_and_frozen_eV": 14.44, "binding_of_that_frozen_cluster_to_the_slab_eV": 2.14, "distance_to_its_periodic_image_ang": 10.3, "atoms_from_its_middle_ang": ["Co -0.91 -0.89 1.08", "Co 0.23 -1.37 -0.81", "Co -0.28 1.31 0.80", "Co -1.31 0.29 -0.94", "Co 1.31 -0.31 0.89", "Co 0.96 0.97 -1.04"], "nearest_slab_atoms_ang": ["N 2.21 2.08 -2.31", "N 0.32 -3.36 -1.72", "N -3.28 -0.40 -1.74", "H -2.91 -1.29 -1.41", "H 1.92 3.05 -2.19", "H 3.16 2.01 -1.93", "H -0.60 -3.73 -1.49", "H 1.03 -3.86 -1.18", "O -1.80 0.94 -3.46", "H -4.14 -0.18 -1.25", "Si -3.13 0.03 -3.39", "Si 0.63 -3.07 -3.39", "Si 2.16 1.49 -3.95", "O 2.00 -2.24 -3.43", "O -0.65 -2.24 -3.91", "O 0.65 1.15 -4.41"]}}, "states_in_HSE06+D3(BJ)": {"flat": {"moment_of_the_cell_muB": 12.0, "highest_filled_and_lowest_empty_level_on_the_mesh_from_the_vacuum_eV": [-3.33, -2.14]}, "heaped": {"moment_of_the_cell_muB": 14.0, "highest_filled_and_lowest_empty_level_on_the_mesh_from_the_vacuum_eV": [-3.91, -2.12]}, "clean slab": {"band_edges_from_the_vacuum_on_a_2x2_mesh_through_Gamma_eV": [-6.7, -0.61]}, "D3's_part_of_heaped_less_flat_which_can_jump_with_coordination_eV": 0.24}, "lone_adatom": {"binding_against_the_free_atom_eV": {"r²SCAN+rVV10": 1.52, "PBEsol": 2.31, "rev-vdW-DF2": 1.84, "HSE06+D3(BJ)": 0.91}, "in_r²SCAN+rVV10": {"each_atom's_nearest_in_the_slab_ang": ["N 1.92, N 1.93"], "heights_over_the_clean_slab's_highest_atom_but_H_ang": [0.07], "largest_move_of_a_slab_atom_but_H_ang": 0.41, "bader_charge_e": 0.11, "atoms'_Hirshfeld_moments_muB": [1.2], "moment_of_the_cell_muB": 1.0, "highest_filled_and_lowest_empty_level_on_the_mesh_from_the_vacuum_eV": [-2.47, -0.98]}}, "free_atom's_unpaired_electrons": {"r²SCAN+rVV10": 3.0, "PBEsol": 3.0, "rev-vdW-DF2": 3.0, "HSE06+D3(BJ)": 3.0}, "bulk_metal_cohesive_energy_eV": {"r²SCAN+rVV10": 4.89, "PBEsol": 5.82, "rev-vdW-DF2": 5.17}, "fcc_Co_over_the_hcp_that_is_the_reference_eV": {"r²SCAN+rVV10": -0.04, "PBEsol": 0.02, "rev-vdW-DF2": 0.02}, "clean_slab_in_r²SCAN+rVV10": {"band_edges_from_the_vacuum_on_a_2x2_mesh_through_Gamma_eV": [-5.94, -0.5]}, "other_runs": "Those of the lone adatom, the clean slab and the other references are in this pair's record of two atoms, and each smaller cluster's in its own.", "notes_on_the_results": {"doubts": ["Under the heaped cluster of 5, a slab atom over 4.5 Å away moved by 1.0 Å, so its energy may include a change of the surface itself.", "Under the heaped cluster, a slab atom over 4.5 Å away moved by 1.1 Å, so its energy may include a change of the surface itself.", "With 2 and 4 Co a reacted structure lies lower in r²SCAN+rVV10, so the intact ones that the energies use are only metastable.", "The program questioned the state or energy of the flat cluster in HSE06+D3(BJ) (lost_charge_order) and the heaped cluster in HSE06+D3(BJ) (unconfirmed_state)."]}, "run_times": ["relaxations with a learned potential, and not DFT, 4 runs (126 atoms): 2 to 30 s each on one shared H100.", "search for a cluster's structures on the learned potential PET-MAD-S v1.6.0 (126 atoms): 2,033 s on 8 vCPUs (AMD EPYC).", "search for a cluster's structures on the learned potential PET-OMat-S v1.0.0 (126 atoms): 1,062 s on 8 vCPUs (Intel Xeon).", "r²SCAN+rVV10 points of a first look at a cluster (first steps chosen on PET-MAD-S v1.6.0, corrected to them), in the DFT code, 5 runs (126 atoms): 288 to 428 s each on 8 vCPUs (AMD EPYC 9755, Intel Xeon).", "r²SCAN+rVV10 points of a first look at a cluster (first steps chosen on PET-OMat-S v1.0.0, corrected to them), in the DFT code, 5 runs (126 atoms): 293 to 761 s each on 8 vCPUs (AMD EPYC, AMD EPYC 9755, Intel Xeon).", "r²SCAN+rVV10 points of a first look at a cluster, in the DFT code, 3 runs (126 atoms): 286 to 444 s each on 8 vCPUs (AMD EPYC 9755).", "r²SCAN+rVV10 points that relax a cluster (first steps chosen on PET-MAD-S v1.6.0, corrected to them), in the DFT code (126 atoms): 3,185 s on 8 vCPUs (AMD EPYC).", "r²SCAN+rVV10 points that relax a cluster (first steps chosen on PET-OMat-S v1.0.0, corrected to them), in the DFT code (126 atoms): 472 s on 8 vCPUs (AMD EPYC).", "r²SCAN+rVV10 points that relax a cluster, in the DFT code, 3 runs (126 atoms): 674 to 1,529 s each on 8 vCPUs (AMD EPYC).", "r²SCAN+rVV10 points that relax a cluster, with the search for lower states (first steps chosen on PET-MAD-S v1.6.0, corrected to them), in the DFT code (126 atoms): 1,423 s on 16 vCPUs (AMD EPYC).", "r²SCAN+rVV10 points that relax a cluster, with the search for lower states (first steps chosen on PET-OMat-S v1.0.0, corrected to them), in the DFT code (126 atoms): 1,410 s on 16 vCPUs (Intel Xeon).", "r²SCAN+rVV10 points that relax a cluster, with the search for lower states, in the DFT code (126 atoms): 2,335 s on 16 vCPUs (Intel Xeon).", "PBEsol points that relax a cluster, with the search for lower states (first steps chosen on PET-MAD-S v1.6.0, corrected to them), in the DFT code (126 atoms): 754 s on 16 vCPUs (AMD EPYC).", "rev-vdW-DF2 points that relax a cluster, with the search for lower states (first steps chosen on PET-MAD-S v1.6.0, corrected to them), in the DFT code (126 atoms): 1,317 s on 16 vCPUs (Intel Xeon).", "HSE06+D3(BJ) single point of a cluster on its slab, with the search for lower states, in the DFT code (126 atoms): 356 s on one H100.", "r²SCAN+rVV10 single points of a cluster lifted off its slab, with the search for lower states, in the DFT code, 2 runs (6 atoms): 1,203 to 1,796 s each on 8 vCPUs (Intel Xeon).", "PBEsol points that relax a cluster, with the search for lower states (first steps chosen on PET-OMat-S v1.0.0, corrected to them), in the DFT code (126 atoms): 1,116 s on 16 vCPUs (Intel Xeon).", "rev-vdW-DF2 points that relax a cluster, with the search for lower states (first steps chosen on PET-OMat-S v1.0.0, corrected to them), in the DFT code (126 atoms): 1,168 s on 16 vCPUs (Intel Xeon).", "HSE06+D3(BJ) single point of a cluster on its slab, with the search for lower states, in the DFT code (126 atoms): 14,136 s on 32 vCPUs (AMD EPYC)."]}